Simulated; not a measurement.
{"property": "local vibrational modes of a defect", "host": "4H-SiC", "formula": "SiC", "defect": "Mg on a site of Si paired with P on a site of Si", "symbol": "Mg_Si–P_Si", "charge": "-1", "space_group_of_the_host": "P6_3mc", "series": ["Local modes of P on a site of Si paired with another defect, in 4H-SiC", "Local modes of Mg_Si–P_Si in 4H-SiC, by charge", "Local modes of Mg_Si–P_Si(-1) across hosts"], "method": "Every value is calculated by DFT, and not measured, in the plane-wave PAW program VASP 6.6.1, and is in the meta-GGA r²SCAN unless it's under another method's name. The cell has 96 sites, on the lattice of r²SCAN in our DFT code, with one mean-value k-point, a cutoff of 500 eV and the PAW files C_GW_new, Mg, P_GW and Si. Its charge has a uniform background, and its forces no correction for that. Each run began with a rough one in PBEsol, from neutral atoms, whose mismatch in charge can set off a BRMIX warning there. The form and spin that it starts from were the lowest at this charge in HSE06, in a search of many sites, shapes and spins in our DFT code, on an earlier build, in which this charge is stable for some Fermi levels. That leaves out states whose carrier spreads into the host's bands. Such a search misses a lower form in about 4% of cases. r²SCAN relaxed that start, and moved the light atom (P#1) by ±0.02 Å along three axes. The other force constants began as the perfect supercell's in r²SCAN, with guessed springs for new bonds. Those that a local mode needs were then calculated, by further moves along it, until at least 95% of it lay along calculated moves. That analysis is by our own code. To compare methods, the screened hybrid HSE06 and the GGAs PBEsol and RPBE were each set to relax the defect in that cell, and to move it there along the highest of those modes, up to three (only the highest of a degenerate set), allowing for a small change in their shape. All keep that one lattice. Each method's own would change its values. There is no dispersion term, spin–orbit coupling, temperature or zero-point expansion of the lattice.", "lab_check": "For modes of heavier atoms, r²SCAN passed a check against 45 measured lines in semiconductors, with none in an oxide. It found no mode for one. Its harmonic values of the rest were 2.0% off on average and 9% at worst, and its changes between defects in one host were 8% off, with the right sign in 269 of the 270 that were over 3%. HSE06 was about 2% off, and PBEsol and RPBE 3 to 4% too low. Over both H and heavier atoms, 45 isotope shifts were 4.6% off. Most of the measured lines were read in abstracts, reviews and tables, and no mode in a gap of the host's bands was among them.", "known_error": "In 95 defects in oxides, nitrides and other crystals with wide gaps, a cell of about twice this size changed local modes by 0.5% on average and 2.6% at most, but for one that relaxed otherwise. A 2×2×2 k-mesh changed those of about 120 defects by 0.2% on average and 3% at most. Harder PAW files at 950 eV changed 115 defects' modes by 0.5% on average and 7% at most. Moving every atom changed three defects' by at most 0.2%. A mode near a band's edge can count as local in one cell and not in another, and one can be missed if it's weakly localised, above all in a gap, or if it lies mostly on a displaced neighbour. Under 1,000 cm⁻¹ HSE06's values, which come from its forces, are now and then rough. ", "definitions": "A local mode here lies outside the perfect crystal's phonon bands (over 1% above their top, or in a gap and 2.5% clear of them), and has at least 30% of its kinetic energy on the light atoms and their neighbours. The defect's other atoms may have modes of their own, which are given apart, and only where they were calculated and lie over 2% above the bands. The point group is that of the atoms within about 3 Å of the defect, to 0.05 Å. Modes that it makes degenerate are given as one, at their mean, since the cell's shape and its k-points can split them, and can lower the point group too. Wavenumbers are harmonic unless they're called anharmonic, and are for each element's commonest isotope. Whether a mode shows in infrared absorption or Raman scattering isn't calculated. A light atom's force constants and own wavenumbers are with every other atom held, along its three principal axes, and aren't lines of a spectrum. Its quartiles are those of the wavenumbers among which its kinetic energy along that axis is shared once all atoms move. Inside the host's bands these are rough, since they rest mostly on the perfect crystal's force constants, and are no sharp lines. A small v is a vacancy.", "structure_in_r²SCAN": {"shape": "One Mg lies on a 4-fold site of Si, with 4 C at 2.07 to 2.11 Å. One P lies on a 4-fold site of Si, with 4 C at 1.74 to 1.85 Å. Those two atoms are 3.09 Å apart.", "point_group": "C1", "atoms_Å": {"P#1": "0.000 0.000 0.000", "C#2": "1.455 0.694 -0.644", "C#3": "-0.043 -1.731 -0.574", "C#4": "-1.505 0.879 -0.585", "C#5": "-0.022 0.016 1.847", "Mg#6": "1.514 2.699 -0.002", "C#7": "1.519 2.687 2.084", "C#8": "-0.187 3.677 -0.668"}, "largest_force_left_eV/Å": 0.004}, "electrons_in_r²SCAN": {"net_spin_μB": 0, "least_gap_within_one_spin_at_the_k_point_eV": 2.7, "energies_of_other_net_spins_above_it_unrelaxed_eV": {"2 μB": 2.78}}, "top_of_the_host's_phonon_bands_in_r²SCAN": "956 cm⁻¹, from the force constants of a perfect cell of 160 sites. Those lack the long-range field of the longest longitudinal optical waves, which may lie higher, or in a gap. Without that field a gap among the optical bands can also close, and a mode in it then isn't listed.", "local_modes": [{"r²SCAN_wavenumber_cm⁻¹": 971, "degeneracy": 1, "lies": "2% above the host's phonon bands, but so near them that the longest longitudinal optical waves, which the cell lacks, may reach it", "motion": "It's mostly a motion of other atoms, with under a tenth of its kinetic energy on P#1.", "shares_of_its_kinetic_energy": {"C#2": 0.34, "C#8": 0.15, "C#7": 0.07, "P#1": 0.06}, "moves_for_a_longest_of_1": {"P#1": "-0.22 -0.08 0.09", "C#2": "0.89 0.27 -0.37", "C#3": "0.03 -0.10 -0.03", "C#4": "-0.01 -0.01 -0.05", "C#5": "0.08 -0.03 0.04", "C#7": "0.45 0.08 -0.01", "C#8": "0.41 0.36 -0.37"}, "changes_of_bonds_with_those_moves": {"P#1–C#2": 1.24}, "isotopes_in_r²SCAN": [{"change": "¹³C in place of ¹²C at C#2", "no_value": "It then mixes with other modes, or no longer counts as local."}], "by_method_cm⁻¹": {"r²SCAN": 971, "HSE06": 979, "PBEsol": 957, "RPBE": 959}, "methods'_range_as_%_of_their_mean": 2.3}, {"r²SCAN_wavenumber_cm⁻¹": 677, "degeneracy": 1, "lies": "in the gap between the host's phonon bands, from 627 to 740 cm⁻¹", "motion": "It's mostly a motion of other atoms, with under a tenth of its kinetic energy on P#1.", "shares_of_its_kinetic_energy": {"C#2": 0.6, "Mg#6": 0.05, "C#4": 0.04, "C#3": 0.03, "P#1": 0.02}, "moves_for_a_longest_of_1": {"P#1": "-0.07 -0.09 0.01", "C#2": "-0.11 0.89 0.44", "C#3": "0.18 -0.03 -0.11", "C#4": "-0.16 -0.22 -0.06", "C#5": "-0.10 -0.13 0.03", "Mg#6": "0.00 -0.17 -0.11", "C#7": "0.01 0.01 0.14"}, "changes_of_bonds_with_those_moves": {"P#1–C#2": 0.2}, "isotopes_in_r²SCAN": [{"change": "¹³C in place of ¹²C at C#2", "wavenumber_cm⁻¹": 661, "shift_cm⁻¹": -16.1}], "by_method_cm⁻¹": {"r²SCAN": 677, "HSE06": 677, "PBEsol": 663, "RPBE": 669}, "methods'_range_as_%_of_their_mean": 2.1}], "light_atoms_in_r²SCAN": [{"atom": "P#1", "neighbours_Å": {"C#2": 1.736, "C#3": 1.824, "C#4": 1.839, "C#5": 1.848}, "principal_axes": [{"axis": "-0.85 -0.40 0.35", "force_constant_eV/Å²": 36.1, "own_wavenumber_cm⁻¹": 563, "quartiles_cm⁻¹": [340, 440, 610]}, {"axis": "-0.51 0.79 -0.35", "force_constant_eV/Å²": 28.8, "own_wavenumber_cm⁻¹": 503, "quartiles_cm⁻¹": [360, 430, 560]}, {"axis": "0.13 0.47 0.87", "force_constant_eV/Å²": 28.2, "own_wavenumber_cm⁻¹": 498, "quartiles_cm⁻¹": [330, 430, 560]}]}], "bonds_by_method_Å": {"P#1–C#2": {"r²SCAN": 1.736, "HSE06": 1.736, "PBEsol": 1.738, "RPBE": 1.741}}, "host_crystal": {"primitive_cell_Å": ["3.0779 0.0000 0.0000", "-1.5390 2.6655 0.0000", "0.0000 0.0000 10.0772"], "supercell_matrices": {"96 sites": [[4, 2, 0], [-2, 2, 0], [1, 2, 1]]}}, "run_times": ["r²SCAN relaxation, force constants and local modes, in VASP, in the small cell (96 atoms): 3,500 s on 16 vCPUs (AMD EPYC).", "HSE06 relaxation and displacements, in VASP, in the small cell (96 atoms): 893 s on 32 vCPUs (AMD EPYC).", "PBEsol relaxation and displacements, in VASP, in the small cell (96 atoms): 179 s on 16 vCPUs (AMD EPYC).", "RPBE relaxation and displacements, in VASP, in the small cell (96 atoms): 210 s on 16 vCPUs (AMD EPYC).", "r²SCAN single point at another spin, in VASP, in the small cell (96 atoms): 183 s on 16 vCPUs (AMD EPYC)."]}